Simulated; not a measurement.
{"formula": "Ba2SrRuO6", "space_group": "I4/m", "property": "dielectric response", "method": {"name": "PBEsol+U (U = 3.5 eV on Ru) perturbation theory, at 0 K", "program": "dft", "known_error": "In our tests of PBEsol on magnetic insulators, nearly all with a U, the electronic permittivity was typically 17% above the measured one (17 crystals, whose mean errors ran from 5 to 40%), and the static one typically 15% off, mostly too high, and at worst by about 43% (19, many measured at room temperature), but no tested crystal had a moment on a 4d or 5d metal."}, "notes": ["HSE06, or a U, can also open a gap in a crystal that is really a metal, and an insulator's response then doesn't apply to it.", "The remaining notes are on the crystal's structure and ground state.", "Without a U, r²SCAN can turn an insulating oxide or halide with moments into a metal.", "r²SCAN can give a metal moments that are too large, or that the real one lacks, and can choose the wrong order."], "caution": "Some of these results are doubtful; see the notes after them.", "structure": {"cell": {"a": 5.974, "c": 8.695}, "sites": [["Ba", "4d", 0, 0.5, 0.25], ["Sr", "2a", 0, 0, 0], ["Ru", "2b", 0, 0, 0.5], ["O", "4e", 0, 0, 0.276], ["O", "8h", 0.2307, 0.3293, 0]], "relaxed_in": "r²SCAN", "starting_structure": "a guess, made by putting other elements into another crystal's structure, and relaxing or resizing it with learned potentials"}, "values": {"static_permittivity": null, "electronic_permittivity": null, "ionic_permittivity": null, "refractive_index": null, "principal_refractive_indices": null, "birefringence": null, "reflectance_below_the_gap": null, "electronic_polarisability_Å3_per_formula_unit": null, "static_permittivity_tensor": null, "electronic_permittivity_tensor": null, "born_charges_e": null, "infrared_active_frequencies_cm-1": null, "permittivity_that_each_adds": null, "other_optical_frequencies_cm-1": null, "highest_polar_longitudinal_frequency_cm-1": null}, "ground_state": {"method": "r²SCAN", "program": "dft", "energy_above_hull_meV_per_atom": 2, "magnetic_order": "ferromagnetic", "kind_of_order_is_decided_in_this_method": false}, "notes_on_the_results": {"notes": ["No permittivity is given. In r²SCAN the gap is under 0.3 eV, so the crystal was relaxed again in PBEsol+U, with a U of 3.5 eV on Ru. These results are for that crystal, and the structure that is given is the one from which it began. The new cell is 2.3% smaller. In PBEsol+U the crystal has no gap, so it screens a steady field completely.", "The crystal has no gap in r²SCAN, and a separate run found one of 0.60 eV in HSE06.", "The remaining notes are on the crystal's structure and ground state.", "The magnetic order is undecided, since the lowest states are too close to rank with confidence.", "The Ru ions lie on a symmetry axis and, by a rough count from the net moment, may have their d level partly filled. Uniform strains that split it led to no clearly lower state, but no run started from a Jahn–Teller distortion that alternates from ion to ion. So r²SCAN could have missed a gap that needs such a distortion, or an order of the orbitals or charges.", "The ground state leaves out spin–orbit coupling, which is strong on Ru, and can change or remove the moments, and with them the order and any gap."]}, "run_times": {"this_property": ["PBEsol+U single point, 13 runs (10 atoms, spin-polarised): from 8 s (4×4×4 k-mesh, light settings) to 24 s (576 k-points) on 4 vCPUs (Intel Xeon), summing to 2.8 min.", "PBEsol+U search for the lowest filling of the orbitals, 2 runs (10 atoms, 16 k-points, spin-polarised, light settings): 6 to 47 s each on 4 vCPUs (Intel Xeon).", "PBEsol+U relaxation (10 atoms, 245 k-points, spin-polarised, 5 steps): 11 s on 16 vCPUs (Intel Xeon).", "PBEsol+U single point with band energies, 3 runs (10 atoms, 576 k-points, spin-polarised): from 12 s (bands at 11 k-points) to 31 s (bands at 209 k-points) on 16 vCPUs (Intel Xeon), summing to 58 s.", "Together these used 33 vCPU-minutes."]}}